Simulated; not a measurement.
{"formula": "Cs2B12Cl12", "space_group": "Fm-3", "property": "effective masses", "method": {"name": "r²SCAN+rVV10 without spin–orbit coupling or phonons, as the bare bands' conductivity masses, averaged over each edge's carriers at 300 K", "program": "The DFT code and BoltzTraP2 26.3.1", "known_error": "We have no test on bands as narrow as its holes', whose masses depend strongly on the functional, and whose real carriers often hop as small polarons, while in our tests the electrons' masses of 12 semiconductors were 8% off HSE06's."}, "notes": ["The distance to the next band is the least at one k-point, among the states within 0.1 eV of the edge.", "The remaining notes are on the crystal's structure and ground state.", "The gap in r²SCAN+rVV10 is typically 20 to 30% too narrow, by our tests."], "caution": "Some of these results are doubtful; see the notes after them.", "structure": {"cell": {"a": 13.581}, "sites": [["Cs", "8c", 0.25, 0.25, 0.25], ["B", "48h", 0, 0.0653, 0.1062], ["Cl", "48h", 0, 0.1326, 0.2196]], "relaxed_in": "r²SCAN+rVV10", "starting_structure": "a guess, made by putting other elements into another crystal's structure, and relaxing or resizing it with learned potentials"}, "values": {"electron_mass_mₑ": 0.81, "electron_density_of_states_mass_mₑ": 0.76, "effective_density_of_conduction_states_at_300_K_per_cm3": 1.7e+19, "conduction_bottom_at": "Γ", "distance_to_the_next_conduction_band_eV": 1.96, "hole_mass_mₑ": 7.0, "hole_density_of_states_mass_mₑ": 15, "effective_density_of_valence_states_at_300_K_per_cm3": 1.5e+21, "valence_top_at": "X", "distance_to_the_next_valence_band_eV": 0.0}, "ground_state": {"method": "r²SCAN+rVV10", "program": "dft", "energy_above_hull_meV_per_atom": 0, "magnetic_order": "none"}, "notes_on_the_results": {"notes": ["The valence band comes within 0.02 eV of its top at Γ too.", "A check of the slopes at some points suggests that the interpolation makes the holes about 9% too heavy."]}, "run_times": {"this_property": ["r²SCAN+rVV10 single point with band energies, 5 runs (26 atoms, 16 k-points): from 7 s (bands at 11 k-points) to 70 s (bands at 320 k-points) on 16 vCPUs (Intel Xeon), summing to 2.5 min.", "r²SCAN+rVV10 single point with band energies (26 atoms, 16 k-points, bands at 1 k-point): 15 s on 4 vCPUs (Intel Xeon).", "BoltzTraP2, band interpolation and Boltzmann transport (26 atoms, 5 bands, 155 irreducible k-points): 4 s on 4 vCPUs (AMD EPYC).", "Together these used 42 vCPU-minutes."]}}